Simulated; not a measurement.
{"material": "I4/mcm Ni₂B(110) on P4₂/mnm GeO₂(100)", "family": "metals on semiconductors and insulators", "design": {"substrate": "GeO2", "film": "Ni2B", "fit": 1}, "method": "One abrupt interface between two stoichiometric slabs in vacuum, at 0 K, with the film strained to the substrate. Indices are on the axes of each space group's standard setting. Each crystal was relaxed beforehand in r²SCAN+rVV10 in VASP. The learned potential PET-MAD ranked its faces and endings, and with D3 chose the arrangement, and but for magnetic metals and some other magnets set the film's thinning and inner displacements and each slab's far face, which DFT holds as they are. r²SCAN+rVV10 in our DFT code (PAW, 480 eV, dipole correction) relaxed up to 6 Å on each side of the interface, and the same atoms of each slab alone, for up to three pairs of endings. The values are those of the pair with the highest work of separation less the cost of its two cuts, which is the potential's less what the bare slabs gain in DFT. Band edges are those of the unstrained bulk crystals in HSE06, plus any spin–orbit shift from r²SCAN in VASP, lined up by the atoms' potentials in each slab's middle, and followed to the interface along any field there.", "check_against_measurements": {"summary": "The barriers were compared with published measurements on 249 pairs, whatever face was measured and with a pair's two barriers related by its measured gap, and were 0.45 eV off for electrons and 0.53 for holes (root mean square), with the largest misses on wide gaps. Their differences between two substrates under one metal beat predicting none, though for electrons only narrowly without the gaps of over 5 eV, but those between two metals on one substrate didn't: they were 0.44 eV off against 0.38, though 70% of those measured at 0.2 eV or more had the right sign. The works were compared with those of 62 pairs, mostly from liquid drops on ceramics or glass and then raised by 28% (the median by which the solid metals' calculated surface energies exceed their liquids' measured surface tensions), and were 0.76 J/m² too high on average, most of all on nitrides, SiC and diamond, and their differences were worse than predicting none (1.04 against 0.54 J/m²). The dipole is unchecked. Where two metals' barriers were calculated to differ by 0.65 eV or more, the measured difference was typically a third of that, so a ranking of metals is the calculation's, and may not hold in real contacts. The 25 electron barriers that were calculated at 0.6 eV or less, with 1.5 eV or more for holes, were 0.5 eV too low on average. About a fifth of the library was added after this comparison: most of its magnets, ordered alloys and semimetals, every crystal of over 24 atoms, and those with Pr, Nd or a noble gas. Eleven electron barriers with those metals, seven of them Cr's, were then 0.77 eV off, or 0.43 without Cr on BN, which was 2.2 eV too low. Three more were stopped unfinished.", "properties": {"electron barrier": {"bar": "missed, with an error in a change of substrate of 0.63 eV, against a bar of 0.40 and 1.31 for predicting no change", "least_change_taken_as_resolved": "0.65 eV"}, "hole barrier": {"bar": "missed, with an error in a change of substrate of 0.80 eV, against a bar of 0.40 and 1.71 for predicting no change", "least_change_taken_as_resolved": "0.8 eV"}}, "failed": {"a barrier's change between two metals on one substrate": "an error of 0.44 eV, against a bar of 0.40 and 0.38 for predicting no change", "work of separation": "an error in a change of 1.04 J/m², against a bar of 0.45 and 0.54 for predicting no change"}}, "known_limit": "Against measurements of liquid metals on crystals with a gap, this method's works of separation did worse than predicting no change. They are those of ideal, clean faces, and can be many times the measured ones, above all on diamond, SiC and nitrides.", "warnings": ["Nothing tests how far the two crystals would react in time, or whether this interface could be grown. Other faces, endings or oxygen contents can give very different values."], "caution": "Some of these results are doubtful; see the notes after them.", "substrate": {"formula": "GeO2", "space_group": "P4_2/mnm", "lattice_lengths_A": [4.4, 4.4, 2.875], "face": "(100)", "cells_in_the_ending": 1, "outer_planes_before_relaxing": "O, Ge at 0.9 Å, O at 1.7 Å, O at 2.2 Å", "on_the_relaxed_bare_face": "each element's outermost atom lies at a depth of 0.0 Å for O and 1.0 Å for Ge", "hse06_gap_eV": 3.75, "r2scan_rvv10_gap_without_spin_orbit_coupling_eV": 2.51, "spin_orbit_coupling_included": true, "bare_ionisation_energy_eV": 9.59, "bare_electron_affinity_eV": 5.84}, "film": {"formula": "Ni2B", "space_group": "I4/mcm", "lattice_lengths_A": [4.922, 4.922, 4.195], "face": "(110)", "cells_in_the_ending": 1, "outer_planes_before_relaxing": "Ni₂, Ni at 1.2 Å, B₂ at 1.7 Å, Ni at 2.3 Å", "on_the_relaxed_bare_face": "each element's outermost atom lies at a depth of 0.0 Å for Ni and 1.6 Å for B", "note": "The lattice lengths are the unstrained crystal's, and the bare levels the strained film's.", "bare_work_function_eV": 4.67}, "fit": "4 cells of Ni₂B(110) on 5 of GeO₂(100), with [001] along [010], in 63.2 Å² and 216 atoms; the film is strained by +4.9% and +3.3% in the plane and −2.5% along its normal", "values": {"electron_barrier_eV": 0.43, "hole_barrier_eV": 3.32, "work_of_separation_J_per_m2": 1.56, "shortest_distance_across_A": 1.92, "interface_dipole_eV": -1.59}, "standard_errors": {}, "definitions": {"electron_barrier_eV": "The substrate's conduction edge less the Fermi level.", "hole_barrier_eV": "The Fermi level less the substrate's valence edge.", "work_of_separation_J_per_m2": "The energy to part the interface into two relaxed slabs, with the film still strained.", "shortest_distance_across_A": "The shortest distance between an atom of the substrate and one of the film.", "interface_dipole_eV": "How far joining raises the film's levels against the substrate's, from where a common vacuum level puts them."}, "search": ["the learned potential PET-MAD, with D3's dispersion, relaxed 32 placings of 2 pairs of endings, and has a work of separation of 1.58 J/m² for this one", "GeO₂ ends, before relaxing and in one cell of its face, in O, Ge at 0.9 Å, O at 1.7 Å, O at 2.2 Å", "Ni₂B ends, before relaxing and in one cell of its face, in Ni₂, Ni at 1.2 Å, B₂ at 1.7 Å, Ni at 2.3 Å"], "other_endings": ["in the same DFT with Ni₂B ending in Ni, B₂ at 0.6 Å, Ni at 1.1 Å, Ni₂ at 2.3 Å, which ranks 0.87 J/m² behind: electron barrier −0.23 eV, hole barrier 3.98 eV, dipole −0.68 eV and work of separation 0.70 J/m², with a bare work function of 4.93 eV for Ni₂B and Ni–O nearest across (its joined cell's furthest atom, of Ni, moved 0.82 Å; less sure, for charge in r²SCAN's own bands and a negative barrier)"], "bonding": "shortest distance across 1.92 Å (Ni–O, the film's atom first); contacts within 1.17 times their covalent radii and 0.7 Å of both atoms' shortest: Ni–O 12.6 per nm² at 1.92–2.08 Å, Ni–Ge 3.2 per nm² at 2.34–2.62 Å", "structure": {"cell_A": [[0.0, 4.4, 0.0], [-14.376, 0.0, 0.0], [0.0, 0.0, 44.8]], "symbols": "O Ge O O Ge O O Ge O O Ge O O Ge O O Ge O O Ge O O Ge O O Ge O O Ge O O Ge O O Ge O O Ge O O Ge O O Ge O O Ge O O Ge O O Ge O O Ge O O Ge O O Ge O O Ge O O Ge O O Ge O O Ge O O Ge O O Ge O O Ge O O Ge O O Ge O O Ge O O Ge O O Ge O O Ge O O Ge O O Ge O O Ge O O Ge O O Ge O O Ge O Ni B B Ni Ni Ni Ni B B Ni Ni Ni Ni B B Ni Ni Ni Ni B B Ni Ni Ni Ni B B Ni Ni Ni Ni B B Ni Ni Ni Ni B B Ni Ni Ni Ni B B Ni Ni Ni Ni B B Ni Ni Ni Ni B B Ni Ni Ni Ni B B Ni Ni Ni Ni B B Ni Ni Ni Ni B B Ni Ni Ni Ni B B Ni Ni Ni Ni B B Ni Ni Ni Ni B B Ni Ni Ni", "substrate_atoms": 120, "positions_from_the_learned_potential_A": [[-11.5, 1.6, 6.83], [-10.06, 2.12, 7.8], [-11.5, 3.2, 8.57], [-10.06, 0.92, 9.18], [-11.5, 0.0, 10.0], [-10.06, 3.54, 10.84], [-11.5, 1.34, 11.35], [-10.06, 2.2, 12.2], [-11.5, 3.06, 13.06], [-10.06, 0.86, 13.54], [-11.5, 0.0, 14.4], [-10.06, 3.54, 15.25], [-11.5, 1.34, 15.74], [-10.06, 2.2, 16.6], [-11.5, 3.06, 17.45], [-10.06, 0.86, 17.94], [-11.5, 0.0, 18.8], [-10.08, 3.55, 19.7], [-11.5, 1.31, 20.2], [-10.07, 2.2, 21.02], [-11.5, 2.91, 22.06], [-9.97, 1.04, 22.53], [-11.5, 1.66, 23.63], [-9.76, 3.71, 24.37], [-8.63, 1.6, 6.83], [-7.19, 2.12, 7.8], [-8.63, 3.2, 8.57], [-7.19, 0.92, 9.18], [-8.63, 0.0, 10.0], [-7.19, 3.54, 10.84], [-8.63, 1.34, 11.35], [-7.19, 2.2, 12.2], [-8.63, 3.06, 13.06], [-7.19, 0.86, 13.54], [-8.63, 0.0, 14.4], [-7.19, 3.54, 15.25], [-8.63, 1.34, 15.74], [-7.19, 2.2, 16.6], [-8.63, 3.06, 17.45], [-7.19, 0.86, 17.94], [-8.63, 0.0, 18.8], [-7.18, 3.55, 19.67], [-8.62, 1.33, 20.2], [-7.2, 2.23, 20.98], [-8.6, 3.15, 21.83], [-7.17, 1.03, 22.48], [-8.62, 4.35, 23.17], [-7.07, 3.7, 24.11], [-5.75, 1.6, 6.83], [-4.31, 2.12, 7.8], [-5.75, 3.2, 8.57], [-4.31, 0.92, 9.18], [-5.75, 0.0, 10.0], [-4.31, 3.54, 10.84], [-5.75, 1.34, 11.35], [-4.31, 2.2, 12.2], [-5.75, 3.06, 13.06], [-4.31, 0.86, 13.54], [-5.75, 0.0, 14.4], [-4.31, 3.54, 15.25], [-5.75, 1.34, 15.74], [-4.31, 2.2, 16.6], [-5.75, 3.06, 17.45], [-4.31, 0.86, 17.94], [-5.75, 0.0, 18.8], [-4.31, 3.56, 19.66], [-5.76, 1.34, 20.18], [-4.31, 2.23, 20.94], [-5.72, 3.13, 21.82], [-4.31, 1.03, 22.38], [-5.73, 0.01, 23.11], [-4.3, 3.98, 24.23], [-2.88, 1.6, 6.83], [-1.44, 2.12, 7.8], [-2.88, 3.2, 8.57], [-1.44, 0.92, 9.18], [-2.88, 0.0, 10.0], [-1.44, 3.54, 10.84], [-2.88, 1.34, 11.35], [-1.44, 2.2, 12.2], [-2.88, 3.06, 13.06], [-1.44, 0.86, 13.54], [-2.88, 0.0, 14.4], [-1.44, 3.54, 15.25], [-2.88, 1.34, 15.74], [-1.44, 2.2, 16.6], [-2.88, 3.06, 17.45], [-1.44, 0.86, 17.94], [-2.88, 0.0, 18.8], [-1.44, 3.55, 19.67], [-2.87, 1.34, 20.18], [-1.43, 2.22, 20.98], [-2.9, 3.13, 21.81], [-1.45, 1.02, 22.48], [-2.89, 0.0, 23.1], [-1.57, 3.67, 24.09], [-0.0, 1.6, 6.83], [-12.94, 2.12, 7.8], [-14.38, 3.2, 8.57], [-12.94, 0.92, 9.18], [-14.38, 0.0, 10.0], [-12.94, 3.54, 10.84], [-0.0, 1.34, 11.35], [-12.94, 2.2, 12.2], [0.0, 3.06, 13.06], [-12.94, 0.86, 13.54], [0.0, 0.0, 14.4], [-12.94, 3.54, 15.25], [0.0, 1.34, 15.74], [-12.94, 2.2, 16.6], [0.0, 3.06, 17.45], [-12.94, 0.86, 17.94], [0.0, 0.0, 18.8], [-12.92, 3.54, 19.7], [-14.37, 1.33, 20.21], [-12.93, 2.2, 21.02], [-0.02, 3.14, 21.82], [-13.03, 1.04, 22.56], [-0.01, 4.33, 23.18], [-13.29, 3.66, 24.4], [-4.48, 2.79, 37.97], [-6.4, 3.71, 37.56], [-6.39, 1.89, 37.55], [-8.29, 2.79, 37.23], [-3.23, 2.8, 35.93], [-5.7, 2.8, 35.83], [-8.05, 2.8, 34.77], [-6.26, 1.65, 34.22], [-6.27, 3.95, 34.22], [-4.45, 2.8, 33.71], [-6.8, 2.8, 32.53], [-9.28, 2.8, 32.53], [-4.45, 2.8, 31.35], [-6.24, 3.9, 30.83], [-6.24, 1.7, 30.83], [-8.04, 2.8, 30.34], [-3.21, 2.79, 29.14], [-5.66, 2.8, 29.16], [-8.07, 2.83, 28.01], [-6.29, 1.82, 27.44], [-6.25, 3.83, 27.47], [-4.45, 2.75, 26.87], [-6.88, 2.87, 25.84], [-9.27, 2.82, 25.95], [-11.67, 2.79, 37.97], [-13.59, 3.71, 37.56], [-13.58, 1.89, 37.55], [-1.1, 2.79, 37.23], [-10.42, 2.8, 35.93], [-12.89, 2.8, 35.83], [-0.86, 2.8, 34.77], [-13.45, 1.65, 34.22], [-13.45, 3.95, 34.22], [-11.64, 2.8, 33.71], [-13.99, 2.8, 32.53], [-2.09, 2.8, 32.53], [-11.64, 2.8, 31.35], [-13.43, 3.9, 30.83], [-13.43, 1.7, 30.83], [-0.85, 2.8, 30.33], [-10.4, 2.8, 29.13], [-12.88, 2.79, 29.13], [-0.84, 2.81, 27.98], [-13.42, 1.6, 27.43], [-13.44, 3.96, 27.46], [-11.62, 2.75, 26.9], [-13.98, 2.78, 25.94], [-2.01, 2.84, 25.82], [-8.07, 0.59, 37.97], [-10.0, 1.51, 37.56], [-9.99, 4.09, 37.55], [-11.88, 0.59, 37.23], [-6.82, 0.6, 35.93], [-9.3, 0.6, 35.83], [-11.64, 0.6, 34.77], [-9.86, 3.85, 34.22], [-9.86, 1.75, 34.22], [-8.04, 0.6, 33.71], [-10.4, 0.6, 32.53], [-12.87, 0.6, 32.53], [-8.04, 0.6, 31.35], [-9.84, 1.7, 30.83], [-9.84, 3.9, 30.83], [-11.64, 0.6, 30.32], [-6.8, 0.61, 29.13], [-9.27, 0.61, 29.15], [-11.63, 0.56, 27.97], [-9.86, 4.0, 27.44], [-9.86, 1.61, 27.41], [-8.05, 0.65, 26.9], [-10.43, 0.6, 25.73], [-12.83, 0.54, 25.8], [-0.88, 0.59, 37.97], [-2.81, 1.51, 37.56], [-2.8, 4.09, 37.55], [-4.7, 0.59, 37.23], [-14.01, 0.6, 35.93], [-2.11, 0.6, 35.83], [-4.46, 0.6, 34.77], [-2.67, 3.85, 34.22], [-2.67, 1.75, 34.22], [-0.85, 0.6, 33.71], [-3.21, 0.6, 32.53], [-5.68, 0.6, 32.53], [-0.85, 0.6, 31.35], [-2.65, 1.7, 30.83], [-2.65, 3.9, 30.83], [-4.45, 0.6, 30.34], [-14.01, 0.6, 29.15], [-2.09, 0.6, 29.13], [-4.44, 0.56, 28.02], [-2.65, 3.86, 27.42], [-2.64, 1.74, 27.38], [-0.87, 0.63, 26.87], [-3.3, 0.6, 25.89], [-5.7, 0.65, 25.98]], "relaxed_positions_A": [[-11.5, 1.6, 6.83], [-10.06, 2.12, 7.8], [-11.5, 3.2, 8.57], [-10.06, 0.92, 9.18], [-11.5, 0.0, 10.0], [-10.06, 3.54, 10.84], [-11.5, 1.34, 11.35], [-10.06, 2.2, 12.2], [-11.5, 3.06, 13.06], [-10.06, 0.86, 13.54], [-11.5, 0.0, 14.4], [-10.06, 3.54, 15.25], [-11.5, 1.34, 15.74], [-10.06, 2.2, 16.6], [-11.5, 3.06, 17.45], [-10.06, 0.86, 17.94], [-11.5, 0.0, 18.8], [-10.08, 3.52, 19.63], [-11.49, 1.3, 20.15], [-10.07, 2.19, 20.98], [-11.49, 2.98, 21.93], [-9.97, 1.12, 22.49], [-11.49, 2.2, 23.74], [-10.02, 3.58, 24.16], [-8.63, 1.6, 6.83], [-7.19, 2.12, 7.8], [-8.63, 3.2, 8.57], [-7.19, 0.92, 9.18], [-8.63, 0.0, 10.0], [-7.19, 3.54, 10.84], [-8.63, 1.34, 11.35], [-7.19, 2.2, 12.2], [-8.63, 3.06, 13.06], [-7.19, 0.86, 13.54], [-8.63, 0.0, 14.4], [-7.19, 3.54, 15.25], [-8.63, 1.34, 15.74], [-7.19, 2.2, 16.6], [-8.63, 3.06, 17.45], [-7.19, 0.86, 17.94], [-8.63, 0.0, 18.8], [-7.18, 3.54, 19.62], [-8.62, 1.33, 20.14], [-7.19, 2.21, 20.96], [-8.64, 3.18, 21.68], [-7.23, 1.04, 22.41], [-8.77, 4.33, 23.05], [-7.36, 3.65, 23.94], [-5.75, 1.6, 6.83], [-4.31, 2.12, 7.8], [-5.75, 3.2, 8.57], [-4.31, 0.92, 9.18], [-5.75, 0.0, 10.0], [-4.31, 3.54, 10.84], [-5.75, 1.34, 11.35], [-4.31, 2.2, 12.2], [-5.75, 3.06, 13.06], [-4.31, 0.86, 13.54], [-5.75, 0.0, 14.4], [-4.31, 3.54, 15.25], [-5.75, 1.34, 15.74], [-4.31, 2.2, 16.6], [-5.75, 3.06, 17.45], [-4.31, 0.86, 17.94], [-5.75, 0.0, 18.8], [-4.3, 3.55, 19.67], [-5.74, 1.35, 20.16], [-4.29, 2.22, 21.06], [-5.76, 3.12, 21.82], [-4.37, 0.96, 22.44], [-5.85, 0.03, 23.07], [-4.96, 4.0, 24.56], [-2.88, 1.6, 6.83], [-1.44, 2.12, 7.8], [-2.88, 3.2, 8.57], [-1.44, 0.92, 9.18], [-2.88, 0.0, 10.0], [-1.44, 3.54, 10.84], [-2.88, 1.34, 11.35], [-1.44, 2.2, 12.2], [-2.88, 3.06, 13.06], [-1.44, 0.86, 13.54], [-2.88, 0.0, 14.4], [-1.44, 3.54, 15.25], [-2.88, 1.34, 15.74], [-1.44, 2.2, 16.6], [-2.88, 3.06, 17.45], [-1.44, 0.86, 17.94], [-2.88, 0.0, 18.8], [-1.45, 3.54, 19.65], [-2.86, 1.35, 20.21], [-1.44, 2.23, 21.04], [-2.86, 3.12, 21.96], [-1.32, 0.98, 22.45], [-2.68, 0.11, 23.37], [-1.12, 3.52, 24.07], [-0.0, 1.6, 6.83], [-12.94, 2.12, 7.8], [-14.38, 3.2, 8.57], [-12.94, 0.92, 9.18], [-14.38, 0.0, 10.0], [-12.94, 3.54, 10.84], [-0.0, 1.34, 11.35], [-12.94, 2.2, 12.2], [0.0, 3.06, 13.06], [-12.94, 0.86, 13.54], [0.0, 0.0, 14.4], [-12.94, 3.54, 15.25], [0.0, 1.34, 15.74], [-12.94, 2.2, 16.6], [0.0, 3.06, 17.45], [-12.94, 0.86, 17.94], [0.0, 0.0, 18.8], [-12.92, 3.52, 19.63], [-14.38, 1.33, 20.16], [-12.92, 2.17, 20.98], [0.05, 3.17, 21.7], [-12.97, 1.1, 22.52], [0.19, 4.32, 23.07], [-12.95, 3.5, 24.19], [-4.53, 2.79, 37.8], [-6.45, 3.71, 37.38], [-6.45, 1.88, 37.38], [-8.34, 2.79, 37.05], [-3.28, 2.8, 35.75], [-5.76, 2.8, 35.65], [-8.1, 2.8, 34.59], [-6.32, 1.65, 34.04], [-6.32, 3.95, 34.04], [-4.5, 2.8, 33.53], [-6.86, 2.8, 32.35], [-9.33, 2.8, 32.35], [-4.5, 2.8, 31.17], [-6.3, 3.9, 30.65], [-6.3, 1.7, 30.65], [-8.09, 2.8, 30.15], [-3.25, 2.77, 28.93], [-5.69, 2.8, 28.99], [-8.16, 2.86, 27.83], [-6.38, 1.89, 27.29], [-6.34, 3.82, 27.35], [-4.49, 2.76, 26.68], [-6.95, 2.95, 25.68], [-9.37, 2.83, 25.81], [-11.72, 2.79, 37.8], [-13.64, 3.71, 37.38], [-13.63, 1.88, 37.38], [-1.15, 2.79, 37.05], [-10.47, 2.8, 35.75], [-12.94, 2.8, 35.65], [-0.91, 2.8, 34.59], [-13.51, 1.65, 34.04], [-13.51, 3.95, 34.04], [-11.69, 2.8, 33.53], [-14.04, 2.8, 32.35], [-2.14, 2.8, 32.35], [-11.69, 2.8, 31.17], [-13.48, 3.9, 30.65], [-13.49, 1.7, 30.65], [-0.91, 2.8, 30.13], [-10.47, 2.8, 28.95], [-12.92, 2.78, 28.95], [-0.87, 2.79, 27.78], [-13.5, 1.62, 27.24], [-13.51, 3.92, 27.27], [-11.72, 2.71, 26.72], [-14.04, 2.77, 25.67], [-2.14, 2.75, 25.67], [-8.12, 0.59, 37.8], [-10.05, 1.51, 37.38], [-10.04, 4.08, 37.38], [-11.94, 0.59, 37.05], [-6.88, 0.6, 35.75], [-9.35, 0.6, 35.65], [-11.7, 0.6, 34.59], [-9.91, 3.85, 34.04], [-9.91, 1.75, 34.04], [-8.09, 0.6, 33.53], [-10.45, 0.6, 32.35], [-12.92, 0.6, 32.35], [-8.09, 0.6, 31.17], [-9.89, 1.7, 30.65], [-9.89, 3.9, 30.65], [-11.69, 0.6, 30.15], [-6.86, 0.61, 28.95], [-9.32, 0.61, 29.0], [-11.71, 0.53, 27.83], [-9.93, 4.03, 27.29], [-9.95, 1.6, 27.29], [-8.13, 0.69, 26.75], [-10.49, 0.63, 25.59], [-12.89, 0.54, 25.66], [-0.94, 0.59, 37.8], [-2.86, 1.51, 37.38], [-2.85, 4.08, 37.38], [-4.75, 0.59, 37.05], [-14.06, 0.6, 35.75], [-2.16, 0.6, 35.65], [-4.51, 0.6, 34.59], [-2.72, 3.85, 34.04], [-2.72, 1.75, 34.04], [-0.91, 0.6, 33.53], [-3.26, 0.6, 32.35], [-5.74, 0.6, 32.35], [-0.91, 0.6, 31.17], [-2.7, 1.7, 30.65], [-2.7, 3.9, 30.65], [-4.5, 0.6, 30.14], [-14.08, 0.59, 28.96], [-2.12, 0.58, 28.95], [-4.41, 0.55, 27.8], [-2.69, 3.88, 27.24], [-2.71, 1.64, 27.2], [-0.96, 0.6, 26.64], [-3.39, 0.52, 25.56], [-5.83, 0.7, 25.89]], "largest_force_eV_per_A": 0.037}, "notes_on_the_results": {"warnings": ["The joined cell has rearranged, moving an atom of Ge in GeO₂ by 2.3 Å, and another search could end elsewhere.", "The crystals have begun to react or mix, and the values include that. These atoms have lost at least half of their shortest bonds to their own crystal, and are bonded to the other: 1 O of GeO₂ (from Ge to Ni)."]}, "run_times": ["structure search with the learned potential PET-MAD and D3 (216 atoms): 670 s on 16 vCPUs (AMD EPYC).", "r²SCAN+rVV10 potentials and edges of a bulk crystal in our DFT code (6 atoms): 4 s on 16 vCPUs (AMD EPYC).", "HSE06 band edges of a bulk crystal in our DFT code (6 atoms): 5 s on 16 vCPUs (AMD EPYC).", "r²SCAN+rVV10 relaxation of a slab in our DFT code, 6 runs (96 to 216 atoms): 73 to 3,794 s each on 16 vCPUs (AMD EPYC, Intel Xeon).", "r²SCAN+rVV10 single point of a slab in our DFT code, 5 runs (96 to 216 atoms): 78 to 988 s each on 16 vCPUs (AMD EPYC, Intel Xeon)."]}